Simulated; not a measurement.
{"formula": "La3AuSiS7", "space_group": "P6_3", "property": "surface energy and band edges", "of": {"face": "(0 0 0 1)", "terminations": ["Si, with 4 S at 0.83 Å beneath it as cut", "La3AuS3, with 4 S at 1.54 Å beneath it as cut"]}, "method": {"name": "r²SCAN on a slab", "program": "dft"}, "notes": ["The cut breaks 12.7 La–S (3.00 to 3.15 Å) and 1.1 Si–S (2.11 Å) bonds per nm², besides 1.1 Au–Au (2.94 Å) contacts, for the two new faces together.", "The slab's two sides differ, so its energy and stress are their means, and any pair of numbers is in the order of the terminations.", "The slab is bare and stoichiometric. A learned potential (PET-OMat) chose its cut.", "The values leave out spin–orbit coupling.", "The remaining notes are on the crystal's structure and ground state.", "The gap in r²SCAN is typically 20 to 30% too narrow, by our tests.", "With spin–orbit coupling a gap in r²SCAN is usually too narrow, so it needn't be nearer the real one than the gap without."], "caution": "Some of these results are doubtful; see the notes after them.", "structure": {"cell": {"a": 10.446, "c": 5.874}, "sites": [["La", "6c", 0.1219, 0.3585, 0], ["Au", "2a", 0, 0, 0.0223], ["Si", "2b", "1/3", "2/3", 0.4115], ["S", "2b", "1/3", "2/3", 0.7702], ["S", "6c", 0.0879, 0.2636, 0.512], ["S", "6c", 0.1183, 0.5915, 0.2712]], "relaxed_in": "r²SCAN", "starting_structure": "a guess, made by putting other elements into another crystal's structure, and relaxing or resizing it with learned potentials", "slab": {"atoms": 72, "thickness_A": 17.6, "surface_cell": {"a": 10.45, "b": 10.45, "gamma": 120.0}}}, "values": {"mean_surface_energy_J_per_m2": null, "ionisation_energy_eV": null, "electron_affinity_eV": null}, "ground_state": {"method": "r²SCAN", "program": "dft", "energy_above_hull_meV_per_atom": 0, "magnetic_order": "none"}, "notes_on_the_results": {"notes": ["As cut, the slab has an electric field inside, from a polar cut or from charge that passes between its sides, and it wasn't relaxed. Another termination of this face needn't have one. Such a field tilts a slab's levels, and makes its energy depend on its thickness. So its figures are unreliable, and none is given as a value."], "on_the_method": {"known_error": "None applies, since it gives no value."}}, "run_times": {"this_property": ["The learned potential PET-OMat, first guess at the structure, which DFT may not use (24 atoms): 10 s on 4 vCPUs (AMD EPYC).", "The learned potential PET-OMat, screening and relaxations of candidate slabs, 5 runs (at most 128 atoms): from 54 s (1 face) to 5.5 min (13 faces) on 16 vCPUs, summing to 11 min.", "r²SCAN relaxation in a fixed cell, 8 runs (cell with vacuum): from 35 s (48 atoms, 6 k-points, 5 steps) to 1.8 min (72 atoms, 3 k-points, 10 steps) on 16 vCPUs (Intel Xeon), summing to 8.6 min.", "r²SCAN single point, 26 runs: from 17 s (48 atoms, 3 k-points, cell with vacuum) to 17 min (120 atoms, 25 k-points, cell with vacuum) on 16 vCPUs (Intel Xeon), summing to 76 min.", "r²SCAN single point, 5 runs (24 atoms): from 21 s (20 k-points) to 67 s (28 k-points) on 4 vCPUs (Intel Xeon), summing to 4.3 min.", "r²SCAN single point with band energies, 4 runs (72 atoms, 8 k-points, cell with vacuum): from 2.5 min to 3.3 min (both of those: bands at 18 k-points) on 16 vCPUs (Intel Xeon), summing to 11 min.", "r²SCAN single point with band energies, 2 runs (24 atoms, bands at 1 k-point): 28 s (16 k-points) and 45 s (36 k-points) on 4 vCPUs (Intel Xeon).", "HSE06 single point (24 atoms, 36 k-points): 45 s on 32 vCPUs (Intel Xeon).", "HSE06 single point, 4 runs (48 atoms, cell with vacuum): from 3.1 min (6 k-points) to 3.7 min (3 k-points) on 16 vCPUs (Intel Xeon), summing to 14 min.", "Together these used 33 vCPU-hours.", "These runs were for 10 cuts of its faces together."]}}